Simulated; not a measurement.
{"formula": "AgGa5Se8", "space_group": "C2", "property": "effective masses", "method": {"name": "r²SCAN without spin–orbit coupling or phonons, as the bare bands' conductivity masses, averaged over each edge's carriers at 300 K", "program": "The DFT code and BoltzTraP2 26.3.1"}, "notes": ["A carrier's mass is the harmonic mean over directions.", "The distance to the next band is the least at one k-point, among the states within 0.1 eV of the edge.", "The remaining notes are on the crystal's structure and ground state.", "r²SCAN puts Cu's and Ag's filled d levels too high, so such a compound's gap is typically 0.6 to 1.1 eV too narrow, and can close."], "caution": "Some of these results are doubtful; see the notes after them.", "structure": {"cell": {"a": 7.946, "b": 11, "c": 7.99, "beta": 90.55}, "sites": [["Ag", "2a", 0, 0, 0], ["Ga", "2a", 0, 0.4788, 0], ["Ga", "2b", 0, 0.0108, 0.5], ["Ga", "2b", 0, 0.4932, 0.5], ["Ga", "4c", 0.2356, 0.2445, 0.2505], ["Se", "4c", -0.0001, 0.6218, 0.248], ["Se", "4c", 0.0224, 0.1374, 0.7376], ["Se", "4c", 0.2432, 0.8689, 0.4907], ["Se", "4c", 0.2433, 0.3534, 0.9927]], "relaxed_in": "r²SCAN", "starting_structure": "a guess, made by putting other elements into another crystal's structure, and relaxing or resizing it with learned potentials"}, "values": {"electron_mass_mₑ": 0.19, "electron_masses_by_direction_mₑ": {"normal to the ab plane": 0.15, "along a": 0.2, "along b": 0.22}, "electron_density_of_states_mass_mₑ": 0.18, "effective_density_of_conduction_states_at_300_K_per_cm3": 1.9e+18, "conduction_bottom_at": "Γ", "distance_to_the_next_conduction_band_eV": 1.04, "hole_mass_mₑ": 0.93, "hole_masses_by_direction_mₑ": {"at 14° from [101]": 0.63, "at 13° from [10−1]": 1.1, "along b": 1.4}, "hole_density_of_states_mass_mₑ": 1.0, "effective_density_of_valence_states_at_300_K_per_cm3": 2.7e+19, "valence_top_at": "Γ", "distance_to_the_next_valence_band_eV": 0.08}, "ground_state": {"method": "r²SCAN", "program": "dft", "energy_above_hull_meV_per_atom": 6, "magnetic_order": "none"}, "notes_on_the_results": {"notes": ["The gap of these bands, 0.72 eV, is well under HSE06's with spin–orbit coupling, 1.20, so a light band's mass is probably too light."], "on_the_method": {"known_error": "These bands' gap is far from HSE06's, which our tests don't cover, and a light band's mass can then be off by a factor of two or more."}}, "run_times": {"this_property": ["r²SCAN single point with band energies, 6 runs (14 atoms, 60 k-points): from 21 s (bands at 44 k-points) to 66 s (bands at 320 k-points) on 16 vCPUs (AMD EPYC), summing to 4.1 min.", "BoltzTraP2, band interpolation and Boltzmann transport (14 atoms, 4 bands, 742 irreducible k-points): 25 s on 4 vCPUs (AMD EPYC).", "Together these used 67 vCPU-minutes."]}}